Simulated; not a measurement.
{"series": "Ordered monolayers: R = biphenyl-4-yl; bare Ru(0001); 3.17 molecules per nm²", "what_changes": "the head", "about": "These values are gathered from the members' own records, and the series may have further members that aren't given here. A pair of members is compared in the methods that have both. The methods disagree on it if two put it in opposite orders, each by more than any stated margin, and it's otherwise too close to tell if one is within that margin. Signs are counted likewise. A percentage is null where the mean size is within the margin. Agreement between methods doesn't show that they're right.", "quantities": [{"quantity": "the energy of the equation, per molecule, in eV", "methods_and_checks": ["Plane-wave PAW DFT in VASP 6.6.1, at 0 K with no vibrations. rev-vdW-DF2 relaxed the structures, and r²SCAN+rVV10, optB88-vdW and BEEF-vdW are single points on those. These calculations missed our marks against measured monolayers, as their changes of work function are off by 69 to 87%, mostly too negative, and their energies are unchecked. A second, harder search of 55 random layers found a packing over 0.1 eV lower for 3 of them, by up to 0.3 eV (16%). It moved their changes of work function, which depend strongly on the packing, by about 0.14 eV (12%) on average, and by up to 1.6 eV."], "members": [{"member": "R–COOH → RCOO* + ½ H₂", "rev-vdW-DF2": -1.85, "r²SCAN+rVV10": -2.05, "optB88-vdW": -2.15, "BEEF-vdW": -1.48}, {"member": "R–PO(OH)₂ → RPO₃H* + ½ H₂", "rev-vdW-DF2": -2.55, "r²SCAN+rVV10": -2.81, "optB88-vdW": -2.89, "BEEF-vdW": -2.05}, {"member": "R–SH → RS* + ½ H₂", "rev-vdW-DF2": -2.81, "r²SCAN+rVV10": -3.03, "optB88-vdW": -2.96, "BEEF-vdW": -2.15}], "agreement": {"margin": 0.1, "all methods": {"on_each_member's_sign": {"agree": 3, "disagree": 0}, "on_each_pair's_order": {"agree": 2, "disagree": 0, "too_close_to_tell": 1}}, "r²SCAN+rVV10 against rev-vdW-DF2": {"on_each_member's_sign": {"agree": 3, "disagree": 0}, "on_each_pair's_order": {"agree": 3, "disagree": 0}, "mean_difference": -0.227, "mean_absolute_difference_as_percent_of_the_mean_size": 9.4, "mean_absolute_difference_in_changes_between_members_as_percent_of_their_mean_size": 6.3}, "optB88-vdW against rev-vdW-DF2": {"on_each_member's_sign": {"agree": 3, "disagree": 0}, "on_each_pair's_order": {"agree": 2, "disagree": 0, "too_close_to_tell": 1}, "mean_difference": -0.263, "mean_absolute_difference_as_percent_of_the_mean_size": 11.0, "mean_absolute_difference_in_changes_between_members_as_percent_of_their_mean_size": 19.8}, "BEEF-vdW against rev-vdW-DF2": {"on_each_member's_sign": {"agree": 3, "disagree": 0}, "on_each_pair's_order": {"agree": 2, "disagree": 0, "too_close_to_tell": 1}, "mean_difference": 0.51, "mean_absolute_difference_as_percent_of_the_mean_size": 21.2, "mean_absolute_difference_in_changes_between_members_as_percent_of_their_mean_size": 30.2}}}, {"quantity": "the change of work function, in eV", "methods_and_checks": ["Plane-wave PAW DFT in VASP 6.6.1, at 0 K with no vibrations. rev-vdW-DF2 relaxed the structures, and r²SCAN+rVV10, optB88-vdW and BEEF-vdW are single points on those. These calculations missed our marks against measured monolayers, as their changes of work function are off by 69 to 87%, mostly too negative, and their energies are unchecked. A second, harder search of 55 random layers found a packing over 0.1 eV lower for 3 of them, by up to 0.3 eV (16%). It moved their changes of work function, which depend strongly on the packing, by about 0.14 eV (12%) on average, and by up to 1.6 eV."], "members": [{"member": "R–COOH → RCOO* + ½ H₂", "rev-vdW-DF2": -1.5, "r²SCAN+rVV10": -1.52, "optB88-vdW": -1.46, "BEEF-vdW": -1.34}, {"member": "R–PO(OH)₂ → RPO₃H* + ½ H₂", "rev-vdW-DF2": -1.53, "r²SCAN+rVV10": -1.53, "optB88-vdW": -1.49, "BEEF-vdW": -1.36}, {"member": "R–SH → RS* + ½ H₂", "rev-vdW-DF2": -1.48, "r²SCAN+rVV10": -1.48, "optB88-vdW": -1.44, "BEEF-vdW": -1.29}], "agreement": {"margin": 0.3, "all methods": {"on_each_member's_sign": {"agree": 3, "disagree": 0}, "on_each_pair's_order": {"agree": 0, "disagree": 0, "too_close_to_tell": 3}}, "r²SCAN+rVV10 against rev-vdW-DF2": {"on_each_member's_sign": {"agree": 3, "disagree": 0}, "on_each_pair's_order": {"agree": 0, "disagree": 0, "too_close_to_tell": 3}, "mean_difference": -0.00667, "mean_absolute_difference_as_percent_of_the_mean_size": 0.4, "mean_absolute_difference_in_changes_between_members_as_percent_of_their_mean_size": null}, "optB88-vdW against rev-vdW-DF2": {"on_each_member's_sign": {"agree": 3, "disagree": 0}, "on_each_pair's_order": {"agree": 0, "disagree": 0, "too_close_to_tell": 3}, "mean_difference": 0.04, "mean_absolute_difference_as_percent_of_the_mean_size": 2.7, "mean_absolute_difference_in_changes_between_members_as_percent_of_their_mean_size": null}, "BEEF-vdW against rev-vdW-DF2": {"on_each_member's_sign": {"agree": 3, "disagree": 0}, "on_each_pair's_order": {"agree": 0, "disagree": 0, "too_close_to_tell": 3}, "mean_difference": 0.173, "mean_absolute_difference_as_percent_of_the_mean_size": 11.5, "mean_absolute_difference_in_changes_between_members_as_percent_of_their_mean_size": null}}}]}